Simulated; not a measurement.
{"series": "Guests in ordered Ta₄N₃, between the sites", "what_changes": "the guest", "about": "These values are gathered from the members' own records, and the series may have further members that aren't given here. A pair of members is compared in the methods that have both. The methods disagree on it if two put it in opposite orders, each by more than any stated margin, and it's otherwise too close to tell if one is within that margin. Signs are counted likewise. A percentage is null where the mean size is within the margin. Agreement between methods doesn't show that they're right.", "quantities": [{"quantity": "the solution energy from the guest's element, in eV", "methods_and_checks": ["Calculated in the DFT code at 0 K, at r²SCAN's structures, which began from a learned potential's search. The other methods are single points. These solution energies haven't been checked against measurements."], "members": [{"member": "Li", "note": "Its own record lists a doubt.", "r²SCAN": 3.96, "PBEsol": 3.7, "RPBE": 3.78, "optB86b-vdW": 3.7}, {"member": "Be", "note": "Its own record lists a doubt.", "r²SCAN": 1.33, "PBEsol": 1.34, "RPBE": 1.28, "optB86b-vdW": 1.27}, {"member": "Na", "note": "Its own record lists a doubt.", "r²SCAN": 8.76, "PBEsol": 8.68, "RPBE": 8.72, "optB86b-vdW": 8.49}, {"member": "Mg", "note": "Its own record lists a doubt.", "r²SCAN": 7.95, "PBEsol": 7.83, "RPBE": 7.69, "optB86b-vdW": 7.63}, {"member": "Al", "note": "Its own record lists a doubt.", "r²SCAN": 6.03, "PBEsol": 5.76, "RPBE": 5.65, "optB86b-vdW": 5.6}, {"member": "Si", "note": "Its own record lists a doubt.", "r²SCAN": 3.91, "PBEsol": 3.66, "RPBE": 3.63, "optB86b-vdW": 3.63}, {"member": "Ti", "note": "Its own record lists a doubt.", "r²SCAN": 6.88, "PBEsol": 6.62, "RPBE": 6.63, "optB86b-vdW": 6.49}, {"member": "V", "note": "Its own record lists a doubt.", "r²SCAN": 6.24, "PBEsol": 6.04, "RPBE": 5.99, "optB86b-vdW": 5.94}, {"member": "Cr", "note": "Its own record lists a doubt.", "r²SCAN": 6.28, "PBEsol": 5.79, "RPBE": 5.77, "optB86b-vdW": 5.7}, {"member": "Mn", "note": "Its own record lists a doubt.", "r²SCAN": 5.19, "PBEsol": 4.54, "RPBE": 4.6, "optB86b-vdW": 4.44}, {"member": "Fe", "note": "Its own record lists a doubt.", "r²SCAN": 4.14, "PBEsol": 3.38, "RPBE": 3.55, "optB86b-vdW": 3.34}, {"member": "Ni", "note": "Its own record lists a doubt.", "r²SCAN": 2.43, "PBEsol": 2.2, "RPBE": 2.33, "optB86b-vdW": 2.17}, {"member": "Cu", "note": "Its own record lists a doubt.", "r²SCAN": 3.44, "PBEsol": 3.19, "RPBE": 3.36, "optB86b-vdW": 3.18}, {"member": "Zn", "note": "Its own record lists a doubt.", "r²SCAN": 4.42, "PBEsol": 4.14, "RPBE": 4.35, "optB86b-vdW": 4.13}, {"member": "Ga", "note": "Its own record lists a doubt.", "r²SCAN": 4.64, "PBEsol": 4.36, "RPBE": 4.55, "optB86b-vdW": 4.35}, {"member": "Ge", "note": "Its own record lists a doubt.", "r²SCAN": 4.48, "PBEsol": 4.21, "RPBE": 4.34, "optB86b-vdW": 4.18}, {"member": "Nb", "note": "Its own record lists a doubt.", "r²SCAN": 8.93, "PBEsol": 8.76, "RPBE": 8.48, "optB86b-vdW": 8.57}, {"member": "Mo", "note": "Its own record lists a doubt.", "r²SCAN": 8.38, "PBEsol": 8.15, "RPBE": 7.89, "optB86b-vdW": 8.0}, {"member": "Ru", "note": "Its own record lists a doubt.", "r²SCAN": 6.05, "PBEsol": 5.93, "RPBE": 5.71, "optB86b-vdW": 5.75}, {"member": "Rh", "note": "Its own record lists a doubt.", "r²SCAN": 4.66, "PBEsol": 4.54, "RPBE": 4.41, "optB86b-vdW": 4.41}, {"member": "Pd", "note": "Its own record lists a doubt.", "r²SCAN": 4.83, "PBEsol": 4.52, "RPBE": 4.56, "optB86b-vdW": 4.45}, {"member": "Ag", "note": "Its own record lists a doubt.", "r²SCAN": 7.01, "PBEsol": 6.46, "RPBE": 6.65, "optB86b-vdW": 6.43}, {"member": "Cd", "note": "Its own record lists a doubt.", "r²SCAN": 8.42, "PBEsol": 7.82, "RPBE": 8.08, "optB86b-vdW": 7.78}, {"member": "In", "note": "Its own record lists a doubt.", "r²SCAN": 8.92, "PBEsol": 8.51, "RPBE": 8.66, "optB86b-vdW": 8.43}, {"member": "Sn", "note": "Its own record lists a doubt.", "r²SCAN": 8.7, "PBEsol": 8.33, "RPBE": 8.32, "optB86b-vdW": 8.22}, {"member": "Sb", "note": "Its own record lists a doubt.", "r²SCAN": 8.16, "PBEsol": 7.75, "RPBE": 7.75, "optB86b-vdW": 7.66}, {"member": "W", "note": "Its own record lists a doubt.", "r²SCAN": 9.23, "PBEsol": 8.99, "RPBE": 8.73, "optB86b-vdW": 8.8}, {"member": "Re", "note": "Its own record lists a doubt.", "r²SCAN": 8.26, "PBEsol": 8.18, "RPBE": 7.87, "optB86b-vdW": 7.99}, {"member": "Os", "note": "Its own record lists a doubt.", "r²SCAN": 7.11, "PBEsol": 7.03, "RPBE": 6.72, "optB86b-vdW": 6.78}, {"member": "Ir", "note": "Its own record lists a doubt.", "r²SCAN": 5.28, "PBEsol": 5.27, "RPBE": 5.0, "optB86b-vdW": 5.05}, {"member": "Pt", "note": "Its own record lists a doubt.", "r²SCAN": 4.64, "PBEsol": 4.55, "RPBE": 4.4, "optB86b-vdW": 4.4}, {"member": "Au", "note": "Its own record lists a doubt.", "r²SCAN": 6.21, "PBEsol": 5.86, "RPBE": 5.89, "optB86b-vdW": 5.79}], "agreement": {"margin": 0.05, "PBEsol against r²SCAN": {"on_each_member's_sign": {"agree": 32, "disagree": 0}, "on_each_pair's_order": {"agree": 470, "disagree": 9, "too_close_to_tell": 17}, "mean_difference": -0.274, "mean_absolute_difference_as_percent_of_the_mean_size": 4.5, "mean_absolute_difference_in_changes_between_members_as_percent_of_their_mean_size": 8.4}, "RPBE against r²SCAN": {"on_each_member's_sign": {"agree": 32, "disagree": 0}, "on_each_pair's_order": {"agree": 474, "disagree": 5, "too_close_to_tell": 17}, "mean_difference": -0.298, "mean_absolute_difference_as_percent_of_the_mean_size": 4.9, "mean_absolute_difference_in_changes_between_members_as_percent_of_their_mean_size": 7.3}, "optB86b-vdW against r²SCAN": {"on_each_member's_sign": {"agree": 32, "disagree": 0}, "on_each_pair's_order": {"agree": 471, "disagree": 6, "too_close_to_tell": 19}, "mean_difference": -0.379, "mean_absolute_difference_as_percent_of_the_mean_size": 6.2, "mean_absolute_difference_in_changes_between_members_as_percent_of_their_mean_size": 7.1}}}, {"quantity": "the migration barrier as an interstitial, along the easiest direction, in eV", "methods_and_checks": ["Calculated in the DFT code at 0 K, at r²SCAN's structures, which began from a learned potential's search. The other methods are single points. Interstitials' barriers in compounds haven't been checked against measurements."], "members": [{"member": "Li", "note": "Its own record lists a doubt.", "r²SCAN": 1.48, "PBEsol": 1.88, "RPBE": 1.56, "optB86b-vdW": 1.68}, {"member": "Be", "note": "Its own record lists a doubt.", "r²SCAN": 4.28, "PBEsol": 4.47, "RPBE": 4.15, "optB86b-vdW": 4.31}, {"member": "Na", "note": "Its own record lists a doubt.", "r²SCAN": 2.02, "PBEsol": 2.58, "RPBE": 2.15, "optB86b-vdW": 2.35}, {"member": "Mg", "note": "Its own record lists a doubt.", "r²SCAN": 2.47, "PBEsol": 2.66, "RPBE": 2.3, "optB86b-vdW": 2.57}, {"member": "Al", "note": "Its own record lists a doubt.", "r²SCAN": 2.83, "PBEsol": 3.26, "RPBE": 2.89, "optB86b-vdW": 3.12}, {"member": "Si", "note": "Its own record lists a doubt.", "r²SCAN": 4.38, "PBEsol": 4.61, "RPBE": 4.17, "optB86b-vdW": 4.47}, {"member": "Ti", "note": "Its own record lists a doubt.", "r²SCAN": 2.62, "PBEsol": 2.59, "RPBE": 2.36, "optB86b-vdW": 2.5}, {"member": "V", "note": "Its own record lists a doubt.", "r²SCAN": 2.59, "PBEsol": 2.83, "RPBE": 2.43, "optB86b-vdW": 2.66}, {"member": "Cr", "note": "Its own record lists a doubt.", "r²SCAN": 2.39, "PBEsol": 2.63, "RPBE": 2.24, "optB86b-vdW": 2.46}, {"member": "Mn", "note": "Its own record lists a doubt.", "r²SCAN": 2.27, "PBEsol": 2.62, "RPBE": 2.22, "optB86b-vdW": 2.53}, {"member": "Fe", "note": "Its own record lists a doubt.", "r²SCAN": 3.11, "PBEsol": 3.47, "RPBE": 3.04, "optB86b-vdW": 3.35}, {"member": "Ni", "note": "Its own record lists a doubt.", "r²SCAN": 4.04, "PBEsol": 4.37, "RPBE": 3.95, "optB86b-vdW": 4.17}, {"member": "Cu", "note": "Its own record lists a doubt.", "r²SCAN": 4.1, "PBEsol": 4.46, "RPBE": 4.02, "optB86b-vdW": 4.26}, {"member": "Zn", "note": "Its own record lists a doubt.", "r²SCAN": 3.93, "PBEsol": 4.32, "RPBE": 3.86, "optB86b-vdW": 4.12}, {"member": "Ga", "note": "Its own record lists a doubt.", "r²SCAN": 4.59, "PBEsol": 4.49, "RPBE": 4.23, "optB86b-vdW": 4.47}, {"member": "Ge", "note": "Its own record lists a doubt.", "r²SCAN": 4.85, "PBEsol": 4.65, "RPBE": 4.47, "optB86b-vdW": 4.68}, {"member": "Nb", "note": "Its own record lists a doubt.", "r²SCAN": 2.07, "PBEsol": 2.2, "RPBE": 1.88, "optB86b-vdW": 2.13}, {"member": "Mo", "note": "Its own record lists a doubt.", "r²SCAN": 2.55, "PBEsol": 2.74, "RPBE": 2.37, "optB86b-vdW": 2.63}, {"member": "Ru", "note": "Its own record lists a doubt.", "r²SCAN": 2.91, "PBEsol": 3.06, "RPBE": 2.62, "optB86b-vdW": 2.95}, {"member": "Rh", "note": "Its own record lists a doubt.", "r²SCAN": 3.07, "PBEsol": 3.33, "RPBE": 2.93, "optB86b-vdW": 3.2}, {"member": "Pd", "note": "Its own record lists a doubt.", "r²SCAN": 4.13, "PBEsol": 4.36, "RPBE": 3.94, "optB86b-vdW": 4.19}, {"member": "Ag", "note": "Its own record lists a doubt.", "r²SCAN": 4.19, "PBEsol": 4.26, "RPBE": 3.95, "optB86b-vdW": 4.2}, {"member": "Cd", "note": "Its own record lists a doubt.", "r²SCAN": 3.74, "PBEsol": 4.13, "RPBE": 3.52, "optB86b-vdW": 3.91}, {"member": "In", "note": "Its own record lists a doubt.", "r²SCAN": 3.08, "PBEsol": 3.58, "RPBE": 3.08, "optB86b-vdW": 3.44}, {"member": "Sn", "note": "Its own record lists a doubt.", "r²SCAN": 3.74, "PBEsol": 4.01, "RPBE": 3.49, "optB86b-vdW": 3.83}, {"member": "Sb", "note": "Its own record lists a doubt.", "r²SCAN": 4.1, "PBEsol": 4.36, "RPBE": 3.79, "optB86b-vdW": 4.12}, {"member": "W", "note": "Its own record lists a doubt.", "r²SCAN": 2.45, "PBEsol": 2.58, "RPBE": 2.24, "optB86b-vdW": 2.49}, {"member": "Re", "note": "Its own record lists a doubt.", "r²SCAN": 2.83, "PBEsol": 2.82, "RPBE": 2.49, "optB86b-vdW": 2.76}, {"member": "Os", "note": "Its own record lists a doubt.", "r²SCAN": 2.87, "PBEsol": 3.14, "RPBE": 2.64, "optB86b-vdW": 3.04}, {"member": "Ir", "note": "Its own record lists a doubt.", "r²SCAN": 3.09, "PBEsol": 3.46, "RPBE": 3.07, "optB86b-vdW": 3.33}, {"member": "Pt", "note": "Its own record lists a doubt.", "r²SCAN": 3.87, "PBEsol": 4.3, "RPBE": 3.81, "optB86b-vdW": 4.12}, {"member": "Au", "note": "Its own record lists a doubt.", "r²SCAN": 4.09, "PBEsol": 4.53, "RPBE": 4.0, "optB86b-vdW": 4.33}], "agreement": {"margin": 0.05, "all methods": {"on_each_member's_sign": {"agree": 32, "disagree": 0}, "on_each_pair's_order": {"agree": 434, "disagree": 14, "too_close_to_tell": 48}}, "PBEsol against r²SCAN": {"on_each_member's_sign": {"agree": 32, "disagree": 0}, "on_each_pair's_order": {"agree": 438, "disagree": 11, "too_close_to_tell": 47}, "mean_difference": 0.251, "mean_absolute_difference_as_percent_of_the_mean_size": 8.3, "mean_absolute_difference_in_changes_between_members_as_percent_of_their_mean_size": 19.3}, "RPBE against r²SCAN": {"on_each_member's_sign": {"agree": 32, "disagree": 0}, "on_each_pair's_order": {"agree": 458, "disagree": 4, "too_close_to_tell": 34}, "mean_difference": -0.152, "mean_absolute_difference_as_percent_of_the_mean_size": 5.2, "mean_absolute_difference_in_changes_between_members_as_percent_of_their_mean_size": 14.4}, "optB86b-vdW against r²SCAN": {"on_each_member's_sign": {"agree": 32, "disagree": 0}, "on_each_pair's_order": {"agree": 450, "disagree": 6, "too_close_to_tell": 40}, "mean_difference": 0.114, "mean_absolute_difference_as_percent_of_the_mean_size": 4.4, "mean_absolute_difference_in_changes_between_members_as_percent_of_their_mean_size": 14.8}}}]}